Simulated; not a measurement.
{"formula": "Al2SiO", "space_group": "I-42d", "property": "orbital make-up of the electronic states", "method": {"name": "r²SCAN, with Löwdin's projections of the states", "program": "our DFT code", "known_error": "In our tests on 61 crystals, our DFT code and VASP agreed within 0.05 eV on a centre and 1 point on a share nine times in ten, but another choice of orbitals often changes a share by 10 to 60% of itself, and typically moves a centre by 0.1 eV, or by 0.3 for an early metal's d and 0.7 for a metal's p."}, "notes": ["Our DFT code projects the states on free atoms' orbitals, made orthogonal by Löwdin's method, and our own script averages over energy, so counts and shares are approximate.", "A shell's centre is the mean energy of the middle 80% of its filled states, over all its element's atoms, and its marks are the means around their 10% and 90% points. Its count includes its share of the bonds, so a formally empty shell has one too.", "What a shell has below the lowest energy that is counted, as in the 2s bands of N, O and F, is left out, so its count can be short.", "Energies are from the Fermi level, and states are counted down to −12 eV. A shell may have gaps between its marks, so its centre is a mean and needn't be a level. Weight in a distant band can pull a mark far out, and the centre too.", "Densities of states are of both spins, and are converged to about 5%, except beside narrow peaks and in dips. Those at the Fermi level are averaged over about 0.1 eV, so beside a steep edge they take in its tail.", "The rest of the states lies in shells that aren't named, such as most elements' outer s, or in no orbital, as between the atoms."], "caution": "The crystal's structure or ground state is in some doubt; see the notes after the results.", "values": {"filled_shells": {"Al 3p": {"electrons_per_atom": 1.4, "centre_eV": -4.95, "lower_mark_eV": -9.6, "upper_mark_eV": -1.0}, "Si 3p": {"electrons_per_atom": 3.2, "centre_eV": -2.63, "lower_mark_eV": -5.8, "upper_mark_eV": -0.8}, "O 2p": {"electrons_per_atom": 5.1, "centre_eV": -7.44, "lower_mark_eV": -9.1, "upper_mark_eV": -4.5}}, "states_at_the_fermi_level_per_eV_per_atom": 0.053, "mean_states_per_eV_per_atom_in_ranges_from_the_fermi_level": {"−1.5 to 0 eV": 0.25, "−0.3 to 0 eV": 0.08, "0 to 0.3 eV": 0.032, "0 to 1.5 eV": 0.17}, "shares_at_the_fermi_level_percent": {"Si 3p": 45, "Al 3p": 38, "O 2p": 3, "the rest": 15}, "states_at_the_fermi_level_per_eV_per_atom_of_its_element": {"Al 3p": 0.04, "Si 3p": 0.094, "O 2p": 0.006}}, "structure": {"cell": {"a": 4.881, "c": 10.397}, "sites": [["Al", "8d", 0.3343, 0.25, 0.125], ["Si", "4a", 0, 0, 0], ["O", "4b", 0, 0, 0.5]], "relaxed_in": "r²SCAN", "starting_structure": "a guess, made by putting other elements into a known structure and scaling its cell"}, "ground_state": {"method": "r²SCAN", "program": "our DFT code", "energy_above_hull_meV_per_atom": 430, "magnetic_order": "none"}, "notes_on_the_results": {"notes": ["Within 1.5 eV of the Fermi level the density of states, per eV and atom and averaged over about 0.1 eV, is highest (0.68) at the lower end of that range. Within 1.5 eV of the Fermi level it is lowest (0.029) at +0.15 eV.", "The remaining notes are on the crystal's structure and ground state.", "The crystal's relaxation moved far from the starting structure.", "The ground state's bands, in r²SCAN, touch or overlap only slightly, and that functional can close a real gap."]}, "run_times": {"this_property": ["Our DFT code, r²SCAN single point with density of states (8 atoms, 8×8×8 k-mesh, 15×15×15 k-mesh for the density of states): 9 s on 16 vCPUs (AMD EPYC)."]}}